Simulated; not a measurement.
{"material": "I-42d CuInS₂(110) on P2₁/m HfSe₃(001)", "family": "junctions of semiconductors and insulators", "design": {"substrate": "HfSe3", "film": "CuInS2", "fit": 1}, "method": "One abrupt interface between two stoichiometric slabs in vacuum, at 0 K, with the film strained to the substrate. Indices are on the axes of each space group's standard setting. Each crystal was relaxed beforehand in r²SCAN+rVV10 in VASP. The learned potential PET-MAD ranked its faces and endings, and with D3 chose the arrangement, and but for magnetic metals and some other magnets set the film's thinning and inner displacements and each slab's far face, which DFT holds as they are. r²SCAN+rVV10 in our DFT code (PAW, 480 eV, dipole correction) relaxed up to 6 Å on each side of the interface, and the same atoms of each slab alone, for up to three pairs of endings. The values are those of the pair with the highest work of separation less the cost of its two cuts, which is the potential's less what the bare slabs gain in DFT. Band edges are those of the unstrained bulk crystals in HSE06, plus any spin–orbit shift from r²SCAN in VASP, lined up by the atoms' potentials in each slab's middle, and followed to the interface along any field there.", "check_against_measurements": {"summary": "The valence offsets were compared with published measurements on 103 pairs, whatever face was measured, and the conduction offsets on 40, many of them derived from measured gaps. They were 0.91 and 0.93 eV off (root mean square). Half of the valence offsets were within 0.38 eV, but 19 missed by over 1 eV, and the worst by 3.9 eV. Sorted afterwards, those with a face that is said to be made neutral by a partly filled plane, or with a warning of a field, did no better than predicting no change, and those with a gap of over 6 eV were about 1.2 eV off. The work and the dipole are unchecked. About a fifth of the library was added after this comparison: most of its magnets, ordered alloys and semimetals, every crystal of over 24 atoms, and those with Pr, Nd or a noble gas.", "properties": {"valence offset": {"bar": "missed, with a mean error in a change of 0.92 eV, against a bar of 0.35 and 1.76 for predicting no change", "least_change_taken_as_resolved": "0.95 eV"}, "conduction offset": {"bar": "missed, with a mean error in a change of 0.70 eV, against a bar of 0.35 and 1.42 for predicting no change", "least_change_taken_as_resolved": "0.95 eV"}}}, "known_limit": "Our DFT code often warns that a k-mesh, which is shifted off Γ, lacks the crystal's symmetry. For 107 bulk crystals with that warning, the HSE06 gaps were within 0.1 eV of VASP's. Its effect on the slabs is untested.", "warnings": ["Nothing tests how far the two crystals would react in time, or whether this interface could be grown. Other faces, endings or oxygen contents can give very different values."], "caution": "Some of these results are doubtful; see the notes after them.", "substrate": {"formula": "HfSe3", "space_group": "P2_1/m", "lattice_lengths_A": [5.377, 3.723, 9.495], "face": "(001)", "cells_in_the_ending": 1, "outer_planes_before_relaxing": "Se₂, Hf at 1.6 Å, Se at 2.6 Å", "on_the_relaxed_bare_face": "each element's outermost atom lies at a depth of 0.0 Å for Se and 1.6 Å for Hf", "hse06_gap_eV": 0.83, "r2scan_rvv10_gap_without_spin_orbit_coupling_eV": 0.45, "spin_orbit_coupling_included": true, "bare_ionisation_energy_eV": 5.62, "bare_electron_affinity_eV": 4.8}, "film": {"formula": "CuInS2", "space_group": "I-42d", "lattice_lengths_A": [5.497, 5.497, 11.102], "face": "(110)", "cells_in_the_ending": 1, "outer_planes_before_relaxing": "CuInS₂, CuInS₂ at 2.1 Å", "on_the_relaxed_bare_face": "each element's outermost atom lies at a depth of 0.0 Å for S, 0.8 Å for In and 0.9 Å for Cu", "note": "The lattice lengths are the unstrained crystal's, and the bare levels the strained film's.", "hse06_gap_eV": 1.19, "r2scan_rvv10_gap_without_spin_orbit_coupling_eV": 0.36, "spin_orbit_coupling_included": true, "bare_ionisation_energy_eV": 5.84, "bare_electron_affinity_eV": 4.65}, "fit": "1 cell of CuInS₂(110) on 2 of HfSe₃(001), with [1-1-1] along [1-10], in 40.0 Å² and 96 atoms; the film is strained by −3.1% and −4.2% in the plane and +3.7% along its normal", "values": {"valence_offset_eV": -0.33, "conduction_offset_eV": 0.04, "work_of_separation_J_per_m2": 0.39, "shortest_distance_across_A": 2.86, "interface_dipole_eV": -0.11, "alignment": "between types I and II, as the two conduction edges are nearly level"}, "standard_errors": {}, "definitions": {"valence_offset_eV": "The film's valence edge less the substrate's.", "conduction_offset_eV": "The film's conduction edge less the substrate's.", "work_of_separation_J_per_m2": "The energy to part the interface into two relaxed slabs, with the film still strained.", "shortest_distance_across_A": "The shortest distance between an atom of the substrate and one of the film.", "interface_dipole_eV": "How far joining raises the film's levels against the substrate's, from where a common vacuum level puts them."}, "search": ["the learned potential PET-MAD, with D3's dispersion, relaxed 32 placings, and has a work of separation of 0.46 J/m² for this one", "HfSe₃ ends, before relaxing and in one cell of its face, in Se₂, Hf at 1.6 Å, Se at 2.6 Å", "CuInS₂ ends, before relaxing and in one cell of its face, in CuInS₂, CuInS₂ at 2.1 Å"], "other_endings": [], "bonding": "shortest distance across 2.86 Å (In–Se, the film's atom first); contacts within 1.17 times their covalent radii and 0.7 Å of both atoms' shortest: In–Se 2.5 per nm² at 2.86 Å", "structure": {"cell_A": [[3.723, 5.377, 0.0], [-3.723, 5.377, 0.0], [0.0, 0.0, 64.0]], "symbols": "Se Se Hf Se Se Hf Se Se Se Se Hf Se Se Hf Se Se Se Se Hf Se Se Hf Se Se Se Se Hf Se Se Hf Se Se Se Se Hf Se Se Hf Se Se Se Se Hf Se Se Hf Se Se S Cu In S S Cu In S S Cu In S S Cu In S S Cu In S S Cu In S S Cu In S S Cu In S S Cu In S S Cu In S S Cu In S S Cu In S", "substrate_atoms": 48, "positions_from_the_learned_potential_A": [[0.93, 5.16, 6.89], [0.92, 2.14, 6.91], [-0.93, 6.34, 8.51], [-0.93, 9.03, 9.5], [-2.79, 6.33, 10.48], [0.93, 3.65, 11.47], [-0.93, 7.83, 13.06], [2.79, 4.82, 13.1], [-2.79, 6.39, 16.31], [0.93, 3.38, 16.34], [-0.93, 7.56, 17.94], [2.79, 4.88, 18.91], [0.93, 2.18, 19.9], [0.93, 4.88, 20.88], [-0.93, 9.06, 22.48], [-0.93, 6.05, 22.51], [0.93, 2.24, 25.72], [0.93, 4.61, 25.75], [-0.93, 8.79, 27.35], [-0.93, 6.09, 28.34], [0.93, 3.41, 29.33], [-2.82, 6.09, 30.29], [2.81, 5.0, 32.04], [-0.94, 7.33, 31.77], [-2.79, 5.16, 6.89], [0.92, 7.52, 6.91], [2.79, 6.34, 8.51], [-0.93, 3.65, 9.5], [0.93, 6.33, 10.48], [0.93, 9.02, 11.47], [-0.93, 2.45, 13.06], [-0.93, 4.82, 13.1], [0.93, 6.39, 16.31], [0.93, 8.75, 16.34], [-0.93, 2.18, 17.94], [-0.93, 4.88, 18.91], [0.93, 7.56, 19.9], [-2.79, 4.88, 20.88], [-0.93, 3.68, 22.48], [2.79, 6.05, 22.51], [0.93, 7.62, 25.72], [-2.79, 4.61, 25.75], [-0.93, 3.42, 27.35], [2.79, 6.1, 28.32], [0.93, 8.79, 29.33], [0.96, 6.09, 30.29], [-0.93, 4.97, 32.06], [-0.94, 1.97, 31.79], [2.84, 5.59, 56.97], [-2.78, 6.66, 56.21], [0.73, 6.61, 56.33], [-1.17, 5.47, 57.11], [0.79, 3.03, 54.9], [-0.98, 4.58, 55.04], [2.86, 4.38, 54.83], [1.1, 8.33, 54.65], [-0.86, 5.63, 52.97], [0.91, 7.04, 52.78], [0.91, 1.74, 52.81], [2.68, 5.63, 52.69], [0.81, 8.33, 50.92], [2.78, 4.4, 50.8], [-0.94, 4.41, 50.8], [1.03, 2.96, 50.68], [2.89, 5.65, 48.91], [0.92, 1.71, 48.78], [0.92, 7.11, 48.78], [-1.05, 5.64, 48.66], [0.81, 2.95, 46.89], [-0.94, 4.4, 46.77], [2.78, 4.41, 46.77], [1.03, 8.33, 46.64], [-0.83, 5.65, 44.87], [0.92, 7.08, 44.75], [0.92, 1.73, 44.75], [2.67, 5.64, 44.63], [0.81, 8.33, 42.86], [2.78, 4.4, 42.73], [-0.94, 4.41, 42.74], [1.03, 2.96, 42.61], [2.89, 5.65, 40.84], [0.92, 1.71, 40.72], [0.92, 7.11, 40.72], [-1.05, 5.64, 40.6], [0.82, 2.97, 38.85], [-0.95, 4.4, 38.68], [2.78, 4.43, 38.7], [1.02, 8.33, 38.59], [-0.82, 5.65, 36.81], [0.85, 7.22, 36.61], [0.95, 1.74, 36.7], [2.64, 5.73, 36.63], [0.8, 8.16, 34.59], [-0.85, 9.44, 35.22], [-1.04, 4.22, 34.79], [1.04, 2.94, 34.59]], "relaxed_positions_A": [[0.93, 5.16, 6.89], [0.92, 2.14, 6.91], [-0.93, 6.34, 8.51], [-0.93, 9.03, 9.5], [-2.79, 6.33, 10.48], [0.93, 3.65, 11.47], [-0.93, 7.83, 13.06], [2.79, 4.82, 13.1], [-2.79, 6.39, 16.31], [0.93, 3.38, 16.34], [-0.93, 7.56, 17.94], [2.79, 4.88, 18.91], [0.93, 2.18, 19.9], [0.93, 4.88, 20.88], [-0.93, 9.06, 22.48], [-0.93, 6.05, 22.51], [0.93, 2.24, 25.72], [0.93, 4.61, 25.75], [-0.93, 8.79, 27.35], [-0.93, 6.09, 28.35], [0.93, 3.42, 29.32], [-2.82, 6.11, 30.31], [2.79, 4.93, 31.98], [-0.93, 7.37, 31.77], [-2.79, 5.16, 6.89], [0.92, 7.52, 6.91], [2.79, 6.34, 8.51], [-0.93, 3.65, 9.5], [0.93, 6.33, 10.48], [0.93, 9.02, 11.47], [-0.93, 2.45, 13.06], [-0.93, 4.82, 13.1], [0.93, 6.39, 16.31], [0.93, 8.75, 16.34], [-0.93, 2.18, 17.94], [-0.93, 4.88, 18.91], [0.93, 7.56, 19.9], [-2.79, 4.88, 20.88], [-0.93, 3.68, 22.48], [2.79, 6.05, 22.51], [0.93, 7.62, 25.72], [-2.79, 4.61, 25.75], [-0.93, 3.42, 27.35], [2.79, 6.11, 28.33], [0.93, 8.8, 29.32], [0.95, 6.11, 30.31], [-0.93, 4.93, 32.04], [-0.93, 2.0, 31.8], [2.84, 5.58, 57.02], [-2.77, 6.66, 56.27], [0.73, 6.6, 56.39], [-1.17, 5.46, 57.17], [0.79, 3.03, 54.95], [-0.97, 4.57, 55.09], [2.87, 4.37, 54.89], [1.1, 8.32, 54.71], [-0.86, 5.62, 53.03], [0.91, 7.03, 52.84], [0.91, 1.73, 52.86], [2.69, 5.62, 52.75], [0.82, 8.32, 50.98], [2.79, 4.39, 50.86], [-0.94, 4.41, 50.86], [1.03, 2.95, 50.73], [2.89, 5.64, 48.96], [0.92, 1.7, 48.84], [0.92, 7.1, 48.84], [-1.04, 5.64, 48.72], [0.82, 2.95, 46.95], [-0.94, 4.39, 46.82], [2.79, 4.41, 46.83], [1.03, 8.33, 46.7], [-0.83, 5.64, 44.93], [0.92, 7.08, 44.81], [0.92, 1.72, 44.81], [2.68, 5.64, 44.69], [0.82, 8.32, 42.92], [2.79, 4.39, 42.79], [-0.94, 4.41, 42.79], [1.03, 2.95, 42.67], [2.89, 5.64, 40.9], [0.92, 1.7, 40.78], [0.92, 7.1, 40.78], [-1.04, 5.64, 40.66], [0.82, 2.95, 38.91], [-0.94, 4.38, 38.75], [2.79, 4.41, 38.78], [1.02, 8.31, 38.63], [-0.82, 5.61, 36.85], [0.87, 7.15, 36.66], [0.96, 1.73, 36.76], [2.65, 5.7, 36.69], [0.79, 8.14, 34.67], [-0.88, 9.39, 35.31], [-1.03, 4.2, 34.8], [1.04, 2.9, 34.62]], "largest_force_eV_per_A": 0.076}, "notes_on_the_results": {"warnings": ["The joined cell has next to no gap in r²SCAN, so the offsets depend on how the states there are filled."]}, "run_times": ["structure search with the learned potential PET-MAD and D3 (96 atoms): 159 s on 16 vCPUs (AMD EPYC).", "r²SCAN+rVV10 potentials and edges of a bulk crystal in our DFT code, 2 runs (8 atoms): 5 to 6 s each on 16 vCPUs (AMD EPYC).", "HSE06 band edges of a bulk crystal in our DFT code, 2 runs (8 atoms): 9 to 15 s each on 16 vCPUs (AMD EPYC).", "r²SCAN+rVV10 relaxation of a slab in our DFT code, 3 runs (48 to 96 atoms): 109 to 1,254 s each on 16 vCPUs (Intel Xeon).", "r²SCAN+rVV10 single point of a slab in our DFT code, 3 runs (48 to 96 atoms): 30 to 266 s each on 16 vCPUs (AMD EPYC, Intel Xeon)."]}